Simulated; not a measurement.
{"material": "R-3m Sb(0001) on Fm-3m PbSe(111)", "family": "metals on semiconductors and insulators", "design": {"substrate": "PbSe", "film": "Sb", "fit": 1}, "method": "One abrupt interface between two stoichiometric slabs in vacuum, at 0 K, with the film strained to the substrate. Indices are on the axes of each space group's standard setting. Each crystal was relaxed beforehand in r²SCAN+rVV10 in VASP. The learned potential PET-MAD ranked its faces and endings, and with D3 chose the arrangement, and but for magnetic metals and some other magnets set the film's thinning and inner displacements and each slab's far face, which DFT holds as they are. r²SCAN+rVV10 in our DFT code (PAW, 480 eV, dipole correction) relaxed up to 6 Å on each side of the interface, and the same atoms of each slab alone, for up to three pairs of endings. The values are those of the pair with the highest work of separation less the cost of its two cuts, which is the potential's less what the bare slabs gain in DFT. Band edges are those of the unstrained bulk crystals in HSE06, plus any spin–orbit shift, lined up by the atoms' potentials in each slab's middle, and followed to the interface along any field there. The spin–orbit shifts of PbSe are HSE06's own, on that build. They're how far the whole zone's edges move, against the mean potential, when the coupling is turned on.", "check_against_measurements": {"summary": "The barriers were compared with published measurements on 249 pairs, whatever face was measured and with a pair's two barriers related by its measured gap, and were 0.45 eV off for electrons and 0.53 for holes (root mean square), with the largest misses on wide gaps. Their differences between two substrates under one metal beat predicting none, though for electrons only narrowly without the gaps of over 5 eV, but those between two metals on one substrate didn't: they were 0.44 eV off against 0.38, though 70% of those measured at 0.2 eV or more had the right sign. The works were compared with those of 62 pairs, mostly from liquid drops on ceramics or glass and then raised by 28% (the median by which the solid metals' calculated surface energies exceed their liquids' measured surface tensions), and were 0.76 J/m² too high on average, most of all on nitrides, SiC and diamond, and their differences were worse than predicting none (1.04 against 0.54 J/m²). The dipole is unchecked. Where two metals' barriers were calculated to differ by 0.65 eV or more, the measured difference was typically a third of that, so a ranking of metals is the calculation's, and may not hold in real contacts. The 25 electron barriers that were calculated at 0.6 eV or less, with 1.5 eV or more for holes, were 0.5 eV too low on average. About a fifth of the library was added after this comparison: most of its magnets, ordered alloys and semimetals, every crystal of over 24 atoms, and those with Pr, Nd or a noble gas. Eleven electron barriers with those metals, seven of them Cr's, were then 0.77 eV off, or 0.43 without Cr on BN, which was 2.2 eV too low. Three more were stopped unfinished.", "properties": {"electron barrier": {"bar": "missed, with an error in a change of substrate of 0.63 eV, against a bar of 0.40 and 1.31 for predicting no change", "least_change_taken_as_resolved": "0.65 eV"}, "hole barrier": {"bar": "missed, with an error in a change of substrate of 0.80 eV, against a bar of 0.40 and 1.71 for predicting no change", "least_change_taken_as_resolved": "0.8 eV"}}, "failed": {"a barrier's change between two metals on one substrate": "an error of 0.44 eV, against a bar of 0.40 and 0.38 for predicting no change", "work of separation": "an error in a change of 1.04 J/m², against a bar of 0.45 and 0.54 for predicting no change"}}, "known_limit": "Against measurements of liquid metals on crystals with a gap, this method's works of separation did worse than predicting no change. They are those of ideal, clean faces, and can be many times the measured ones, above all on diamond, SiC and nitrides. Our DFT code often warns that a k-mesh, which is shifted off Γ, lacks the crystal's symmetry. For 107 bulk crystals with that warning, the HSE06 gaps were within 0.1 eV of VASP's. Its effect on the slabs is untested.", "warnings": ["Nothing tests how far the two crystals would react in time, or whether this interface could be grown. Other faces, endings or oxygen contents can give very different values."], "caution": "Some of these results are doubtful; see the notes after them.", "substrate": {"formula": "PbSe", "space_group": "Fm-3m", "lattice_lengths_A": [6.145, 6.145, 6.145], "face": "(111)", "cells_in_the_ending": 2, "outer_planes_before_relaxing": "Pb, Se₂ at 1.8 Å", "on_the_relaxed_bare_face": "each element's outermost atom lies at a depth of 0.0 Å for Pb and 1.3 Å for Se", "hse06_gap_eV": 0.15, "r2scan_rvv10_gap_without_spin_orbit_coupling_eV": 0.57, "spin_orbit_coupling_included": true, "bare_ionisation_energy_eV": 4.08, "bare_electron_affinity_eV": 3.92}, "film": {"formula": "Sb", "space_group": "R-3m", "lattice_lengths_A": [4.33, 4.33, 11.337], "face": "(0001)", "cells_in_the_ending": 1, "outer_planes_before_relaxing": "Sb, Sb at 1.5 Å", "note": "The lattice lengths are the unstrained crystal's, and the bare levels the strained film's.", "bare_work_function_eV": 4.28}, "fit": "2 cells of Sb(0001) on 2 of PbSe(111), with [1-210] along [1-10], in 32.7 Å² and 44 atoms; the film is strained by +0.4% and +0.4% in the plane and −0.5% along its normal", "values": {"electron_barrier_eV": -0.03, "hole_barrier_eV": 0.18, "work_of_separation_J_per_m2": 0.41, "shortest_distance_across_A": 3.38, "interface_dipole_eV": 0.39}, "standard_errors": {}, "definitions": {"electron_barrier_eV": "The substrate's conduction edge less the Fermi level.", "hole_barrier_eV": "The Fermi level less the substrate's valence edge.", "work_of_separation_J_per_m2": "The energy to part the interface into two relaxed slabs, with the film still strained.", "shortest_distance_across_A": "The shortest distance between an atom of the substrate and one of the film.", "interface_dipole_eV": "How far joining raises the film's levels against the substrate's, from where a common vacuum level puts them."}, "search": ["the learned potential PET-MAD, with D3's dispersion, relaxed 32 placings, and has a work of separation of 0.46 J/m² for this one", "PbSe(111) is made neutral by a partly filled outer plane, and ends, before relaxing and in 2 cells of its face, in Pb, Se₂ at 1.8 Å", "Sb ends, before relaxing and in one cell of its face, in Sb, Sb at 1.5 Å"], "other_endings": [], "bonding": "shortest distance across 3.38 Å (Sb–Pb, the film's atom first); contacts within 1.17 times their covalent radii and 0.7 Å of both atoms' shortest: none", "structure": {"cell_A": [[-2.173, 3.763, 0.0], [-6.518, -3.763, 0.0], [0.0, 0.0, 53.76]], "symbols": "Pb Se Se Pb Pb Se Se Pb Pb Se Se Pb Pb Se Se Pb Pb Se Se Pb Pb Se Se Pb Pb Se Se Pb Sb Sb Sb Sb Sb Sb Sb Sb Sb Sb Sb Sb Sb Sb Sb Sb", "substrate_atoms": 28, "positions_from_the_learned_potential_A": [[-4.45, 2.45, 7.25], [-4.28, -2.46, 8.75], [-2.26, 1.2, 8.63], [-2.18, 3.75, 10.57], [-4.4, -0.03, 10.43], [-2.12, -1.22, 12.32], [-6.57, -1.28, 12.25], [-4.35, -2.51, 14.06], [-2.17, 1.25, 14.06], [-0.0, -0.0, 15.84], [-4.35, -0.0, 15.84], [-2.17, -1.25, 17.61], [-6.52, -1.25, 17.61], [-4.35, -2.51, 19.39], [-2.17, 1.25, 19.39], [-0.0, -0.0, 21.16], [-4.35, -0.0, 21.16], [-2.17, -1.25, 22.93], [-6.52, -1.25, 22.93], [-4.35, -2.51, 24.71], [-2.17, 1.25, 24.71], [-8.65, 0.02, 26.45], [-4.39, -0.02, 26.41], [-2.12, -1.22, 28.34], [-6.52, -1.26, 28.22], [-4.31, -2.49, 30.03], [-2.2, 1.25, 30.0], [-4.26, 0.05, 31.41], [-2.24, 1.22, 46.51], [-2.24, -1.29, 45.01], [-4.41, -0.04, 42.7], [-4.41, -2.54, 41.22], [-2.24, -1.29, 38.97], [-4.41, -0.03, 37.48], [-2.2, 1.24, 35.22], [-2.23, -1.28, 33.75], [-4.42, -2.54, 46.51], [-6.59, -1.29, 45.01], [-0.07, -0.04, 42.7], [-2.24, 1.22, 41.22], [-6.58, -1.29, 38.97], [-0.07, -0.03, 37.49], [-4.42, -2.54, 35.16], [-6.59, -1.29, 33.65]], "relaxed_positions_A": [[-4.45, 2.45, 7.25], [-4.28, -2.46, 8.75], [-2.26, 1.2, 8.63], [-2.18, 3.75, 10.57], [-4.4, -0.03, 10.43], [-2.12, -1.22, 12.32], [-6.57, -1.28, 12.25], [-4.35, -2.51, 14.06], [-2.17, 1.25, 14.06], [0.0, 0.0, 15.84], [-4.35, 0.0, 15.84], [-2.17, -1.25, 17.61], [-6.52, -1.25, 17.61], [-4.35, -2.51, 19.39], [-2.17, 1.25, 19.39], [0.0, 0.0, 21.16], [-4.35, 0.0, 21.16], [-2.17, -1.25, 22.93], [-6.52, -1.25, 22.93], [-4.35, -2.51, 24.71], [-2.17, 1.25, 24.71], [-8.67, 0.01, 26.49], [-4.38, -0.02, 26.46], [-2.1, -1.21, 28.34], [-6.5, -1.24, 28.19], [-4.34, -2.51, 30.06], [-2.18, 1.25, 30.02], [-4.26, 0.05, 31.38], [-2.25, 1.22, 46.5], [-2.25, -1.29, 45.0], [-4.42, -0.04, 42.69], [-4.42, -2.55, 41.21], [-2.24, -1.29, 38.96], [-4.41, -0.04, 37.45], [-2.2, 1.24, 35.22], [-2.2, -1.26, 33.71], [-4.42, -2.55, 46.5], [-6.6, -1.29, 45.0], [-0.08, -0.04, 42.69], [-2.24, 1.22, 41.21], [-6.59, -1.29, 38.96], [-0.07, -0.03, 37.45], [-4.43, -2.55, 35.11], [-6.61, -1.3, 33.58]], "largest_force_eV_per_A": 0.042}, "notes_on_the_results": {"warnings": ["PbSe's bare levels, and so the dipole, are those of its partly filled plane, and may be far from a real surface's. So may the line-up, where the crystals hardly bond.", "Spin–orbit coupling may close or invert PbSe's gap, so its edges may be out by a few tenths of an eV.", "A negative barrier's size isn't reliable, since the edges were corrected after the charge had settled, and the k-mesh misses the band's extremum. It means that there is little or no barrier, and that the other is about the gap.", "Sb has few states at its Fermi level, which its faces, strain or doping can therefore move, and it's calculated without spin–orbit coupling.", "The comparison with measurements had no search of the whole zone, and took every spin–orbit shift from r²SCAN, so it doesn't test how the edges of PbSe are found here."]}, "run_times": ["structure search with the learned potential PET-MAD and D3 (44 atoms): 91 s on 16 vCPUs (AMD EPYC).", "r²SCAN+rVV10 potentials and edges of a bulk crystal in our DFT code (2 atoms): 4 s on 16 vCPUs (AMD EPYC).", "HSE06 band edges of a bulk crystal in our DFT code (2 atoms): 6 s on 16 vCPUs (AMD EPYC).", "r²SCAN+rVV10 relaxation of a slab in our DFT code, 3 runs (16 to 44 atoms): 26 to 65 s each on 16 vCPUs (AMD EPYC).", "r²SCAN+rVV10 single point of a slab in our DFT code, 3 runs (16 to 44 atoms): 44 to 571 s each on 16 vCPUs (AMD EPYC, Intel Xeon).", "HSE06 band edges of PbSe, at listed points and over the zone, in our DFT code (2 atoms): 9 s on 16 vCPUs (Intel Xeon).", "HSE06 band edges of PbSe over the zone, without and with spin–orbit coupling, each started from r²SCAN, in our DFT code (2 atoms): 41 s on 16 vCPUs (Intel Xeon)."]}